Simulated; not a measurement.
{"film": "amorphous In–Ga–Zn oxide (In:Ga:Zn = 2:1:1)", "defect": "two H in an oxygen vacancy", "series": "Pairs of H in oxygen vacancies in amorphous In–Ga–Zn oxide (In:Ga:Zn = 2:1:1), from site to site", "method": "Plane-wave PAW DFT in our DFT code, at the one k-point (¼, ¼, ¼) and at the film's own fixed lattice. r²SCAN found the structures, with the middle of a smooth cutoff at 330 eV in the searches and then at 540 eV. HSE06, DD-PBE0 and HISS are single points at those structures, at 510 eV. DD-PBE0 has 1/ε∞ = 0.267 of exact exchange, by the film's calculated ε∞, and HISS is a double range-separated hybrid. An even number of electrons was relaxed without spin, and then tested for a lower magnetic state in r²SCAN, but in the hybrids only at saddles with a narrow gap. \"HSE06, relaxed\" is no single point, but has each structure converged again in HSE06. At each charge DFT relaxed starting structures about the site, and for a full shell that stayed there a learned potential proposed more. The lowest form at the site was taken, which needn't be the lowest in the cell. Where hops were searched, it then settled, step by step, into any lower minimum that it reaches with its electrons kept, either over less than 0.2 eV or, if that minimum is no hop away, by a way no higher than its lowest hop. Values are for the settled form unless they say otherwise. At charge 0 only forms with both H on metals were searched, and others may lie lower. At +2, which was searched less widely, the pair is H₂, or one H on metal with a hydroxyl near it. A hop moves an O or H by over 1.5 Å to another site, or changes what an H is bonded to. It keeps any trapped electrons at every minimum and saddle on its way, and in r²SCAN has a barrier back of at least 0.15 eV. Its barrier is r²SCAN's highest saddle over the start, with no zero-point energy or correction for images. Where it has several, those within 0.1 eV of that one were tested too, and some lower ones, as where its prefactor is large. Its rate adds the waiting time over any of them that lengthens the wait by a quarter or more in some method. An untested one may still be the slowest. A rate is along that one way, and counts no time in any minimum but the start. A hop's end may fall further. A single hop may be undone, so these aren't the activation energies of diffusion. Climbing-image nudged elastic bands (NEBs) ran towards the likeliest neighbouring minima. A saddle was sought at each hump, and any that converged was relaxed down both sides, until saddles, or NEBs with no hump, joined the two ends, or a few rounds had run. The lowest hops found are given, with each sort of end in turn. Rates are from harmonic transition-state theory with quantum modes and no thermal expansion, times Skodje and Truhlar's tunnelling factor for a parabolic barrier. A prefactor is one saddle's rate divided by exp(−barrier/kT), so it includes the zero-point energy, which the barrier leaves out. Every method's rate has r²SCAN's prefactor, in which any other mode within 15 cm⁻¹ of zero counts as 15. The modes are the whole cell's, at the lower cutoff. Structures and charges are r²SCAN's. In, Ga and Zn count as bonded to O within 2.65, 2.35 and 2.5 Å, and to H within 2.45, 2.2 and 2.25. A bond to O is broken or made if it passes that by 0.15 Å on both sides. Coordinates are in Å from the O, the vacant site, the H or the middle of two H.", "film's_making": "The film is modelled by 8 cubic, periodic and stoichiometric cells of 171 atoms, with no surface and no hydrogen of their own. A learned potential cooled each from a melt, at 10 K/ps from 1,900 to 700 K, at no pressure. r²SCAN relaxed the cells to zero pressure, though a cube keeps a shear stress of about 1 GPa, and aged them: it put a vacancy (neutral, and +2) or a proton at each O, or a hydride beside each metal atom, relaxed, undid that and relaxed again, and kept any form that was over 0.04 eV lower with no O–O or metal–metal bond. A wider search can still find lower ones. A sputtered or ALD film isn't made so, and its structure may differ.", "known_errors": "At 34 sites r²SCAN's search was repeated with twice the effort and another seed. Of their 50 lowest barriers, 37 stayed within 0.05 eV. The rest moved by a median of 24%, and three several-fold, mostly as the defect began in another form. At the full cutoff and with opposite finite differences, 12 hops' r²SCAN prefactors moved by 0.08 of a decade (root mean square; 20%), but the harmonic approximation itself wasn't tested. Converged again in cells eight times as large, in r²SCAN at the lower cutoff, 61 barriers moved by 0.10 eV (root mean square; 12% of their mean), and most where the defect rearranges the film widely. Nine more had saddles whose filled level lay over r²SCAN's conduction edge or within 0.3 eV of it, and at least four of those ionised. Even with their electrons kept at the defect, the nine fell by 25% on average (17% in HSE06 at those structures), and two by over 75%. At the same structures, 31 r²SCAN barriers differed in VASP by 0.05 eV (root mean square; 6%). Against the RPA at the same structures, 36 barriers of defects with H were on average 12% lower in r²SCAN, and 7 to 8% in HSE06 and DD-PBE0, while HISS's scattered by 12%. For 24 of bare vacancies, the root mean square difference was 5% in HSE06 and DD-PBE0, 10% in r²SCAN and 14% in HISS.", "lab_check": "We found no measured barrier or rate that is known to be this defect's, so these values are unchecked. Models of films' anneals and transistors' drift that were built on like calculations have missed their tests against measurements.", "cell": {"atoms": "In36 Ga18 Zn18 O99", "side_Å": 13.0, "film's_density_g/cm³": 6.1}, "site": "cell 4, site 132 (InGaZn2), an O that was chosen at random, apart from its cell's others", "charges": [{"charge": "0", "start": {"vacant_O_site_in_the_perfect_film": {"its_metals_(and_how_many_O_each_has)": "Ga at 1.87 Å (4 O), Zn at 2.00 Å (4 O), In at 2.06 Å (5 O), Zn at 2.09 Å (5 O)", "Bader_charge_e": -1.3, "electron's_potential_energy_over_the_mean_at_O_eV": -0.34}, "hydrogen_is": "two H on metals", "hydrogen": [{"nearest_O_Å": 2.606, "its_metals": "Zn at 1.66 Å (4 O), In at 1.84 Å (4 O)", "other_H_Å": 2.399, "Bader_charge_e": -0.45}, {"nearest_O_Å": 2.44, "its_metals": "Ga at 1.57 Å (3 O), In at 2.00 Å (4 O)", "other_H_Å": 2.399, "Bader_charge_e": -0.46}]}, "search": "31 relaxations at neighbouring places, 16 NEBs and 23 saddles", "ionising": "It can give electrons to the conduction band, as it becomes one H on metal and a hydroxyl. In r²SCAN the lowest such way found has its top 1.45 eV over the start. That is only an upper bound, and has no rate, since the band lies well over its true edge at this k-point.", "hops": [{"hop": "H moves among the metals", "saddles_on_the_way": 1, "H_moves_Å": [2.26, 1.18], "film's_change": {"furthest_move": "O by 0.69 Å", "move_over_0.5_Å": "3 O", "bonds_broken": "1 In–O and 1 Ga–O", "bonds_made": "2 In–O"}, "saddle": {"its_unstable_mode_moves_most": "H", "hydrogen": [{"nearest_O_Å": 2.511, "its_metals": "Zn at 1.80 Å (4 O), Zn at 1.94 Å (4 O)", "other_H_Å": 2.529, "Bader_charge_e": -0.5}, {"nearest_O_Å": 2.463, "its_metals": "Ga at 1.63 Å (3 O), In at 1.86 Å (4 O)", "other_H_Å": 2.529, "Bader_charge_e": -0.47}], "atoms_within_3.5_Å_of_the_moving_H_xyz": "H 0.00 0.00 0.00; Zn -0.99 -0.45 1.43; Zn 0.68 0.78 -1.64; Zn -1.80 -0.95 -1.35; O -0.10 -0.85 -2.36; H -0.31 -2.46 -0.49; O 0.38 0.50 2.46; In 1.34 -1.89 -1.11; O 2.43 -0.13 -1.02; In 1.75 1.76 1.21; O -2.64 -0.84 0.36; O -0.31 2.42 -1.54; O -1.94 1.48 1.54; In -1.34 2.94 0.14; O 0.22 3.12 1.55", "imaginary_wavenumber_cm⁻¹": 89}, "end": {"hydrogen_is": "two H on metals", "hydrogen": [{"nearest_O_Å": 2.472, "its_metals": "Zn at 1.70 Å (4 O), In at 1.94 Å (5 O)", "other_H_Å": 3.084, "Bader_charge_e": -0.47}, {"nearest_O_Å": 2.411, "its_metals": "Ga at 1.73 Å (3 O), In at 1.87 Å (4 O)", "other_H_Å": 3.084, "Bader_charge_e": -0.47}]}, "end_over_the_start_eV": {"r²SCAN": 0.4, "HSE06": 0.32, "DD-PBE0": 0.31, "HISS": 0.28, "HSE06, relaxed": 0.32}, "barrier_eV": {"r²SCAN": 0.57, "HSE06": 0.5, "DD-PBE0": 0.5, "HISS": 0.5, "HSE06, relaxed": 0.49}, "barrier's_range_across_methods": {"eV": 0.08, "percent_of_their_mean": 15}, "zero-point_change_eV": -0.04, "rates": {"100 °C": {"prefactor_THz": 26.0, "log10_of_the_rate_per_second": {"r²SCAN": 5.8, "HSE06": 6.7, "DD-PBE0": 6.7, "HISS": 6.7, "HSE06, relaxed": 6.8}, "range_in_decades": 1.1, "H's_rate_over_D's": 1.6}, "250 °C": {"prefactor_THz": 19.0, "log10_of_the_rate_per_second": {"r²SCAN": 7.8, "HSE06": 8.5, "DD-PBE0": 8.5, "HISS": 8.5, "HSE06, relaxed": 8.6}, "range_in_decades": 0.8, "H's_rate_over_D's": 1.4}, "400 °C": {"prefactor_THz": 16.0, "log10_of_the_rate_per_second": {"r²SCAN": 9.0, "HSE06": 9.5, "DD-PBE0": 9.5, "HISS": 9.5, "HSE06, relaxed": 9.6}, "range_in_decades": 0.6, "H's_rate_over_D's": 1.3}}}, {"hop": "from two H on metals to one H on metal and a hydroxyl", "saddles_on_the_way": 1, "H_moves_Å": [1.95, 0.15], "film's_change": {"furthest_move": "O by 0.40 Å"}, "saddle": {"its_unstable_mode_moves_most": "H", "hydrogen": [{"nearest_O_Å": 1.439, "next_O_Å": 2.44, "between_those_O_Å": 2.81, "nearest_O's_metals": "Zn at 1.95 Å (4 O), In at 2.09 Å (5 O), In at 2.19 Å (6 O)", "its_metals": "Zn at 1.86 Å (3 O), In at 2.15 Å (4 O)", "other_H_Å": 3.123, "Bader_charge_e": 0.0}, {"nearest_O_Å": 2.354, "its_metals": "Ga at 1.56 Å (3 O), In at 2.02 Å (4 O)", "other_H_Å": 3.123, "Bader_charge_e": -0.46}], "atoms_within_3.5_Å_of_the_moving_H_xyz": "H 0.00 0.00 0.00; O 0.63 -0.36 1.24; Zn -1.60 0.95 -0.12; In 0.38 0.03 -2.11; O -0.71 -2.32 -0.28; Zn 1.03 1.49 1.67; O -0.45 2.36 0.70; In 1.31 -2.21 0.28; O 2.24 -0.85 -1.06; O -2.34 0.05 1.57; In -0.79 -1.14 2.56; O 2.37 1.92 0.26; H -1.20 -1.11 -2.66; Ga -1.86 -2.12 -1.66; O 1.25 1.97 -2.35", "imaginary_wavenumber_cm⁻¹": 1286}, "end": {"hydrogen_is": "one H on metal and a hydroxyl", "hydrogen": [{"nearest_O_Å": 0.983, "next_O_Å": 2.48, "between_those_O_Å": 2.98, "nearest_O's_metals": "Zn at 2.05 Å (4 O), In at 2.15 Å (5 O), In at 2.33 Å (6 O)", "other_H_Å": 3.92, "Bader_charge_e": 0.53}, {"nearest_O_Å": 2.405, "its_metals": "Ga at 1.56 Å (3 O), In at 2.11 Å (4 O)", "other_H_Å": 3.92, "Bader_charge_e": -0.45}], "trapped_electrons": {"of_the_highest_filled_level": "In with 4 O has 18% (and gains 0.65 e), Zn with 3 O has 16% (and gains 0.40 e)", "closest_of_those_metals": "In–Zn at 2.83 Å, against 3.60 in the perfect film"}}, "end_over_the_start_eV": {"r²SCAN": 0.45, "HSE06": 0.42, "DD-PBE0": 0.45, "HISS": 0.7, "HSE06, relaxed": 0.41}, "barrier_eV": {"r²SCAN": 1.21, "HSE06": 1.24, "DD-PBE0": 1.27, "HISS": 1.47, "HSE06, relaxed": 1.24}, "barrier's_range_across_methods": {"eV": 0.26, "percent_of_their_mean": 20}, "zero-point_change_eV": -0.07, "rates": {"100 °C": {"prefactor_THz": 560.0, "log10_of_the_rate_per_second": {"r²SCAN": -1.5, "HSE06": -2.0, "DD-PBE0": -2.4, "HISS": -5.1, "HSE06, relaxed": -2.1}, "range_in_decades": 3.6, "H's_rate_over_D's": 4.0}, "250 °C": {"prefactor_THz": 180.0, "log10_of_the_rate_per_second": {"r²SCAN": 2.6, "HSE06": 2.3, "DD-PBE0": 2.0, "HISS": 0.1, "HSE06, relaxed": 2.3}, "range_in_decades": 2.5, "H's_rate_over_D's": 2.2}, "400 °C": {"prefactor_THz": 110.0, "log10_of_the_rate_per_second": {"r²SCAN": 5.0, "HSE06": 4.8, "DD-PBE0": 4.5, "HISS": 3.1, "HSE06, relaxed": 4.7}, "range_in_decades": 2.0, "H's_rate_over_D's": 1.8}}, "notes": ["At the end, in r²SCAN, the highest filled level lies over the conduction edge or within 0.3 eV of it, so in a larger cell the band may take its electrons."]}, {"hop": "from two H on metals to H₂", "saddles_on_the_way": 1, "H_moves_Å": [0.94, 2.88], "film's_change": {"furthest_move": "O by 0.51 Å", "move_over_0.5_Å": "1 O", "bonds_broken": "1 In–O"}, "saddle": {"its_unstable_mode_moves_most": "H", "hydrogen": [{"nearest_O_Å": 2.501, "its_metals": "Zn at 1.63 Å (4 O), In at 2.37 Å (4 O)", "other_H_Å": 1.106, "Bader_charge_e": -0.34}, {"nearest_O_Å": 2.531, "its_metals": "Ga at 1.91 Å (3 O), In at 1.92 Å (4 O)", "other_H_Å": 1.106, "Bader_charge_e": -0.17}], "atoms_within_3.5_Å_of_the_moving_H_xyz": "H 0.00 0.00 0.00; H 0.02 1.08 0.24; Ga -0.55 -1.82 -0.08; In 1.57 -0.12 -1.09; Zn -0.83 1.36 1.60; Zn -1.62 0.98 -1.35; O 0.09 0.96 -2.34; O 0.42 -2.12 1.45; O -2.48 1.13 0.37; O -2.17 -1.69 0.83; O -2.17 -0.94 -1.90; O 2.29 1.86 -0.77; O 3.19 -0.77 0.32; O -1.21 0.15 3.16; Zn 0.92 2.62 -2.00; O 0.68 2.38 2.41", "imaginary_wavenumber_cm⁻¹": 967}, "end": {"hydrogen_is": "H₂", "hydrogen": [{"nearest_O_Å": 2.145, "its_metals": "Zn at 2.07 Å (4 O)", "other_H_Å": 0.751, "Bader_charge_e": -0.04}, {"nearest_O_Å": 2.017, "its_metals": "Zn at 2.14 Å (4 O)", "other_H_Å": 0.751, "Bader_charge_e": 0.01}], "trapped_electrons": {"of_the_highest_filled_level": "Ga with 3 O has 19% (and gains 0.63 e), In with 4 O has 17% (and gains 0.53 e)", "closest_of_those_metals": "Ga–In at 2.63 Å, against 3.31 in the perfect film"}}, "end_over_the_start_eV": {"r²SCAN": 0.53, "HSE06": 0.47, "DD-PBE0": 0.48, "HISS": 0.57, "HSE06, relaxed": 0.46}, "barrier_eV": {"r²SCAN": 1.59, "HSE06": 1.62, "DD-PBE0": 1.65, "HISS": 1.79, "HSE06, relaxed": 1.6}, "barrier's_range_across_methods": {"eV": 0.2, "percent_of_their_mean": 12}, "zero-point_change_eV": -0.08, "rates": {"100 °C": {"prefactor_THz": 410.0, "log10_of_the_rate_per_second": {"HSE06": -7.3, "DD-PBE0": -7.7, "HISS": -9.6, "HSE06, relaxed": -7.0}, "range_in_decades": 2.6, "H's_rate_over_D's": 3.2}, "250 °C": {"prefactor_THz": 180.0, "log10_of_the_rate_per_second": {"HSE06": -1.4, "DD-PBE0": -1.6, "HISS": -3.0, "HSE06, relaxed": -1.2}, "range_in_decades": 1.8, "H's_rate_over_D's": 2.2}, "400 °C": {"prefactor_THz": 130.0, "log10_of_the_rate_per_second": {"HSE06": 2.0, "DD-PBE0": 1.7, "HISS": 0.7, "HSE06, relaxed": 2.1}, "range_in_decades": 1.4, "H's_rate_over_D's": 1.8}}, "notes": ["At the saddle, in r²SCAN, the highest filled level lies over the conduction edge or within 0.3 eV of it, so in a larger cell the band may take its electrons."]}]}], "note_on_the_runs": "A run of rough relaxations has up to four, with the time of all and the steps of the longest.", "run_times": ["rough r²SCAN relaxations of a search, in our DFT code, 8 runs (172 atoms): 425 to 702 s each on 8 vCPUs (AMD EPYC).", "rough r²SCAN bands, with their saddles and descents, in our DFT code, 16 runs (172 atoms): 501 to 3,507 s each on 8 vCPUs (AMD EPYC, Intel Xeon).", "r²SCAN saddle search and single point, in our DFT code, 4 runs (172 atoms): 282 to 344 s each on 8 vCPUs (AMD EPYC).", "single points in HSE06, DD-PBE0, HISS, with the search for lower states, in our DFT code, 6 runs (172 atoms): 46 to 144 s each on one H200.", "HSE06 saddle search and single point, in our DFT code, 3 runs (172 atoms): 33 to 46 s each on one H200.", "r²SCAN relaxation and single point, in our DFT code, 3 runs (172 atoms): 258 to 298 s each on 8 vCPUs (AMD EPYC).", "HSE06 relaxation and single point, in our DFT code, 3 runs (172 atoms): 26 to 27 s each on one H200.", "the whole cell's rough r²SCAN force constants, by finite differences, in our DFT code, 4 runs (172 atoms): 195 to 214 s each on one H200."]}